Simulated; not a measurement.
{"guest": "N", "face": "IrSi(011)", "about": "N on the face and between the atoms under it. That bears on whether it gathers at the face of a growing film of IrSi, or is buried in it. The face was cut from the crystal with a = 5.56, b = 3.29, c = 6.27 Å, with Si outermost.", "coverage": "8 N atoms in the cell, or 10.2 on each nm²", "method": "Plane-wave PAW DFT in VASP 6.6.1, with its usual datasets at 450 eV. rev-vdW-DF2 made the structures, from the proposals of the learned potential PET-MAD. RPBE, BEEF-vdW and r²SCAN+rVV10 are single points on those, with all lengths scaled to each one's own lattice. The face is an ideal one, in a small cell with no other defect, and energies are electronic unless they say otherwise. The slab is Ir32Si32, 10.3 Å thick with its lowest 20 atoms held, in a cell of 0.79 nm² by 24.1 Å. Its k-mesh is 3×3 for structures and 4×4 shifted for energies, which are extrapolated from a Gaussian smearing of 0.2 eV, and have a dipole correction. The slab's runs have no spin, and each state was tested for a magnet from one start in rev-vdW-DF2. Against rev-vdW-DF2's, lengths are +0.6% in RPBE, +0.3% in BEEF-vdW, -0.5% in r²SCAN+rVV10. A depth is measured from the surface that a ball of radius 4 Å traces as it rolls over the film's nuclei. An atom is on the face where that is negative, shallow down to 2.15 Å, and deep from there to 4.3 Å.", "search": "PET-MAD relaxed 64 layers on the lone atom's sites, and DFT 2 of them.", "outcome": "No layer was found that both stays on the face as separate atoms and leaves the film's atoms on their sites, so no guest was taken under. In rev-vdW-DF2 the starts ended 2 with one of the film's atoms moved by over 1.5 Å. In the lowest, the guests' depths are -3.8, -2.8, -1.4, -1.3, -1.2, -1.0, -0.9 and -0.7 Å, and a film atom has moved by 1.5 Å.", "run_times": ["rev-vdW-DF2 single points on a crystal at several volumes in VASP (8 atoms): 931 s on 16 vCPUs (AMD EPYC).", "RPBE single points on a crystal at several volumes in VASP (8 atoms): 225 s on 16 vCPUs (AMD EPYC).", "BEEF-vdW single points on a crystal at several volumes in VASP (8 atoms): 875 s on 16 vCPUs (AMD EPYC).", "r²SCAN+rVV10 single points on a crystal at several volumes in VASP (8 atoms): 589 s on 16 vCPUs (AMD EPYC).", "a search with the learned potential PET-MAD, 2 runs (64 to 72 atoms): 78 to 334 s each on 16 vCPUs (AMD EPYC).", "rev-vdW-DF2 relaxation of a slab in VASP, with the learned potential PET-MAD choosing the steps, 4 runs (64 to 72 atoms): 1,557 to 3,970 s each on 16 vCPUs (AMD EPYC, Intel Xeon).", "rev-vdW-DF2 single point on a slab in VASP, with Bader's charges by critic2 (64 atoms): 665 s on 16 vCPUs (AMD EPYC).", "RPBE, BEEF-vdW and r²SCAN+rVV10 single points on a slab in VASP (64 atoms): 1,729 s on 16 vCPUs (AMD EPYC).", "rev-vdW-DF2 test for spin in VASP (64 atoms): 1,241 s on 16 vCPUs (AMD EPYC).", "rev-vdW-DF2 relaxation of a molecule, and its single points in four functionals, in VASP, 2 runs (2 to 4 atoms): 132 to 197 s each on 16 vCPUs (AMD EPYC, Intel Xeon)."]}